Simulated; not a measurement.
{"material": "amorphous Si₃₆Ta₂₉Al₂₇Ti₈ oxide", "family": "silicate, aluminate and oxynitride glasses", "design": {"Al": 27, "Mg": 0, "Sr": 0, "La": 0, "Y": 0, "Sc": 0, "Ta": 29, "Ti": 8, "nitrogen": 0}, "nominal_atomic_percent": {"Si": 11.96, "Ta": 9.63, "Al": 8.97, "Ti": 2.66, "O": 66.78}, "method": "One small cell of this glass, which a learned potential quenched from the melt. r²SCAN in the DFT code relaxed the atoms without spin, in a cell whose volume the potential had set, and HSE06 was run on the result. A gap lies between a cell's highest filled and lowest empty levels at Γ, so tail and defect states count. The formation energy is from the elements' crystals and O₂ and N₂ molecules, with no correction. The quench is many orders of magnitude faster than any real melt's, and the glass has no hydrogen or pores, so a deposited film may be denser or lighter. This composition may crystallise or unmix when it is really melted.", "check_against_measurements": "None of these values has been checked against measurements.", "atoms_in_the_cell": {"Al": 7, "O": 52, "Si": 10, "Ta": 7, "Ti": 2}, "shows_crystalline_order": false, "formation_energy_ev_per_atom": -2.963, "r2scan_gap_ev": 3.262, "hse06_gap_ev": 4.645, "relaxation": {"converged": true, "steps": 8, "energy_change_ev": -0.262, "largest_force_left_ev_per_angstrom": 0.034}, "structure_from_the_learned_potential": {"cubic_cell_side_angstrom": 10.52, "positions_angstrom": {"Al": [[7.59, 7.395, 2.805], [3.706, 9.64, 0.567], [5.33, 7.946, 6.238], [5.449, 3.366, 6.088], [1.634, 6.797, 3.606], [3.126, 3.552, 8.415], [0.805, 3.655, 3.385]], "O": [[0.724, 7.575, 2.29], [8.596, 2.31, 0.175], [0.791, 8.438, 10.164], [7.126, 2.838, 2.677], [5.586, 9.62, 6.733], [0.553, 10.322, 4.347], [9.733, 2.301, 7.586], [10.036, 6.386, 0.188], [4.625, 2.516, 1.927], [5.965, 1.639, 6.194], [2.122, 6.243, 0.598], [1.239, 2.345, 4.438], [8.542, 2.798, 4.953], [0.479, 3.925, 10.478], [0.959, 7.449, 5.095], [8.477, 4.483, 9.091], [8.768, 0.866, 3.111], [3.96, 8.234, 9.964], [9.721, 3.343, 2.566], [1.711, 2.643, 8.25], [2.112, 10.343, 0.693], [8.428, 0.422, 5.946], [4.473, 0.575, 0.02], [6.993, 3.885, 6.917], [7.484, 1.3, 8.456], [2.022, 3.88, 2.142], [0.664, 5.274, 4.074], [4.225, 9.047, 2.104], [2.816, 5.216, 8.976], [5.7, 5.843, 8.911], [8.616, 6.397, 3.78], [7.232, 0.182, 0.409], [3.515, 3.131, 10.183], [8.124, 8.044, 1.162], [9.969, 10.239, 0.93], [5.198, 3.45, 4.372], [0.443, 0.429, 9.138], [1.036, 0.72, 6.623], [4.906, 8.679, 4.615], [3.336, 6.902, 3.466], [5.917, 7.112, 2.823], [6.062, 2.556, 10.244], [3.139, 0.542, 5.147], [8.007, 7.089, 9.133], [9.148, 5.74, 6.752], [5.679, 0.868, 3.694], [4.156, 3.661, 7.106], [9.172, 8.335, 5.605], [3.991, 7.336, 7.199], [6.619, 6.798, 6.511], [7.91, 5.49, 0.947], [8.047, 9.081, 3.325]], "Si": [[5.621, 2.459, 3.191], [7.308, 1.548, 10.028], [1.52, 0.919, 5.098], [8.556, 2.495, 3.361], [0.842, 7.226, 0.732], [0.63, 1.536, 7.954], [4.633, 2.112, 0.357], [8.443, 6.83, 0.128], [0.75, 10.055, 10.465], [4.553, 7.892, 3.149]], "Ta": [[4.979, 0.173, 5.328], [7.459, 5.728, 7.821], [4.043, 6.691, 8.92], [9.238, 9.914, 4.65], [9.837, 6.529, 5.196], [9.146, 4.088, 0.25], [8.037, 2.123, 6.799]], "Ti": [[8.371, 10.057, 1.631], [2.154, 4.38, 0.473]]}}, "structure_relaxed_by_dft": {"cubic_cell_side_angstrom": 10.52, "positions_angstrom": {"Al": [[7.623, 7.41, 2.812], [3.76, 9.594, 0.482], [5.328, 7.989, 6.21], [5.416, 3.375, 6.094], [1.675, 6.839, 3.626], [3.106, 3.544, 8.441], [0.802, 3.663, 3.41]], "O": [[0.745, 7.613, 2.317], [8.605, 2.35, 0.194], [0.712, 8.374, 10.166], [7.12, 2.843, 2.663], [5.521, 9.642, 6.755], [0.544, 10.336, 4.374], [9.726, 2.239, 7.518], [9.964, 6.332, 0.32], [4.6, 2.422, 1.949], [5.95, 1.656, 6.228], [2.048, 6.187, 0.659], [1.206, 2.364, 4.495], [8.489, 2.768, 4.96], [0.457, 3.917, 10.516], [0.994, 7.468, 5.123], [8.54, 4.482, 9.066], [8.787, 0.878, 3.122], [3.956, 8.163, 9.895], [9.706, 3.388, 2.614], [1.675, 2.635, 8.287], [2.145, 10.27, 0.586], [8.333, 0.381, 5.967], [4.521, 0.554, 10.478], [6.985, 3.92, 6.911], [7.456, 1.375, 8.49], [2.023, 3.845, 2.163], [0.692, 5.298, 4.079], [4.287, 9.028, 2.029], [2.842, 5.216, 9.005], [5.733, 5.847, 8.802], [8.703, 6.424, 3.733], [7.241, 0.251, 0.481], [3.489, 3.089, 10.205], [8.084, 8.074, 1.148], [10.004, 10.224, 0.933], [5.182, 3.411, 4.377], [0.402, 0.394, 9.131], [1.064, 0.689, 6.652], [4.915, 8.741, 4.599], [3.371, 6.932, 3.462], [5.957, 7.117, 2.889], [6.052, 2.597, 10.302], [3.138, 0.588, 5.146], [8.042, 7.069, 9.11], [9.167, 5.769, 6.727], [5.738, 0.851, 3.716], [4.133, 3.637, 7.128], [9.202, 8.333, 5.583], [3.995, 7.264, 7.086], [6.651, 6.862, 6.484], [7.803, 5.493, 0.879], [8.114, 9.087, 3.332]], "Si": [[5.626, 2.433, 3.19], [7.299, 1.603, 10.069], [1.514, 0.931, 5.122], [8.545, 2.511, 3.359], [0.794, 7.195, 0.773], [0.622, 1.511, 7.967], [4.616, 2.083, 0.361], [8.39, 6.839, 0.139], [0.758, 9.994, 10.423], [4.587, 7.926, 3.133]], "Ta": [[4.973, 0.215, 5.347], [7.488, 5.759, 7.752], [4.064, 6.658, 8.812], [9.239, 9.936, 4.688], [9.896, 6.529, 5.158], [9.123, 4.145, 0.234], [8.007, 2.12, 6.796]], "Ti": [[8.419, 10.095, 1.639], [2.13, 4.357, 0.508]]}}, "run_times": ["a learned potential's quench at 7 K/ps in LAMMPS, 4 melts to a run, 4 runs (397 to 400 atoms): 3,575 to 4,435 s each on 4 vCPUs (AMD EPYC).", "a learned potential's quench of 6 small cells in LAMMPS (78 atoms): 189 s on 4 vCPUs (AMD EPYC).", "r²SCAN relaxation, 6 runs (78 to 81 atoms): 28 to 160 s each on 16 vCPUs (AMD EPYC, Intel Xeon).", "r²SCAN single point, 6 runs (78 to 81 atoms): 9 to 13 s each on 16 vCPUs (AMD EPYC, Intel Xeon).", "HSE06 single point, 6 runs (78 to 81 atoms): 19 to 38 s each on 16 vCPUs (AMD EPYC, Intel Xeon)."]}